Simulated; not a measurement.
{"material": "Pbam Bi₂Al₄O₉(100) on F-43m InP(110)", "family": "junctions of semiconductors and insulators", "design": {"substrate": "InP", "film": "Bi2Al4O9", "fit": 1}, "method": "One abrupt interface between two stoichiometric slabs in vacuum, at 0 K, with the film strained to the substrate. Indices are on the axes of each space group's standard setting. Each crystal was relaxed beforehand in r²SCAN+rVV10 in VASP. The learned potential PET-MAD ranked its faces and endings, and with D3 chose the arrangement, and but for magnetic metals and some other magnets set the film's thinning and inner displacements and each slab's far face, which DFT holds as they are. r²SCAN+rVV10 in our DFT code (PAW, 480 eV, dipole correction) relaxed up to 6 Å on each side of the interface, and the same atoms of each slab alone, for up to three pairs of endings. The values are those of the pair with the highest work of separation less the cost of its two cuts, which is the potential's less what the bare slabs gain in DFT. Band edges are those of the unstrained bulk crystals in HSE06, plus any spin–orbit shift from r²SCAN in VASP, lined up by the atoms' potentials in each slab's middle, and followed to the interface along any field there.", "check_against_measurements": {"summary": "The valence offsets were compared with published measurements on 103 pairs, whatever face was measured, and the conduction offsets on 40, many of them derived from measured gaps. They were 0.91 and 0.93 eV off (root mean square). Half of the valence offsets were within 0.38 eV, but 19 missed by over 1 eV, and the worst by 3.9 eV. Sorted afterwards, those with a face that is said to be made neutral by a partly filled plane, or with a warning of a field, did no better than predicting no change, and those with a gap of over 6 eV were about 1.2 eV off. The work and the dipole are unchecked. About a fifth of the library was added after this comparison: most of its magnets, ordered alloys and semimetals, every crystal of over 24 atoms, and those with Pr, Nd or a noble gas.", "properties": {"valence offset": {"bar": "missed, with a mean error in a change of 0.92 eV, against a bar of 0.35 and 1.76 for predicting no change", "least_change_taken_as_resolved": "0.95 eV"}, "conduction offset": {"bar": "missed, with a mean error in a change of 0.70 eV, against a bar of 0.35 and 1.42 for predicting no change", "least_change_taken_as_resolved": "0.95 eV"}}}, "known_limit": "Our DFT code often warns that a k-mesh, which is shifted off Γ, lacks the crystal's symmetry. For 107 bulk crystals with that warning, the HSE06 gaps were within 0.1 eV of VASP's. Its effect on the slabs is untested.", "warnings": ["Only those faces of Bi₂Al₄O₉ that have small cells were tried, so it may have one of lower energy.", "Nothing tests how far the two crystals would react in time, or whether this interface could be grown. Other faces, endings or oxygen contents can give very different values."], "substrate": {"formula": "InP", "space_group": "F-43m", "lattice_lengths_A": [5.886, 5.886, 5.886], "face": "(110)", "cells_in_the_ending": 1, "outer_planes_before_relaxing": "InP, InP at 2.1 Å", "on_the_relaxed_bare_face": "each element's outermost atom lies at a depth of 0.0 Å for P and 0.7 Å for In", "hse06_gap_eV": 1.38, "r2scan_rvv10_gap_without_spin_orbit_coupling_eV": 1.06, "spin_orbit_coupling_included": true, "bare_ionisation_energy_eV": 5.62, "bare_electron_affinity_eV": 4.23}, "film": {"formula": "Bi2Al4O9", "space_group": "Pbam", "lattice_lengths_A": [7.695, 8.102, 5.677], "face": "(100)", "cells_in_the_ending": 1, "outer_planes_before_relaxing": "Bi, AlO₄ at 1.5 Å, Al₂O at 2.6 Å", "on_the_relaxed_bare_face": "each element's outermost atom lies at a depth of 0.0 Å for Bi, 1.1 Å for O and 2.0 Å for Al", "note": "The lattice lengths are the unstrained crystal's, and the bare levels the strained film's.", "hse06_gap_eV": 3.86, "r2scan_rvv10_gap_without_spin_orbit_coupling_eV": 3.17, "spin_orbit_coupling_included": true, "bare_ionisation_energy_eV": 5.79, "bare_electron_affinity_eV": 1.93}, "fit": "1 cell of Bi₂Al₄O₉(100) on 2 of InP(110), with [001] along [001], in 49.0 Å² and 119 atoms; the film is strained by +3.7% and +2.8% in the plane and −2.4% along its normal", "values": {"valence_offset_eV": -1.39, "conduction_offset_eV": 1.09, "work_of_separation_J_per_m2": 0.64, "shortest_distance_across_A": 2.1, "interface_dipole_eV": -1.21, "alignment": "straddling (type I), with the lower conduction edge in InP and the higher valence edge in InP"}, "standard_errors": {}, "definitions": {"valence_offset_eV": "The film's valence edge less the substrate's.", "conduction_offset_eV": "The film's conduction edge less the substrate's.", "work_of_separation_J_per_m2": "The energy to part the interface into two relaxed slabs, with the film still strained.", "shortest_distance_across_A": "The shortest distance between an atom of the substrate and one of the film.", "interface_dipole_eV": "How far joining raises the film's levels against the substrate's, from where a common vacuum level puts them."}, "search": ["the learned potential PET-MAD, with D3's dispersion, relaxed 32 placings, and has a work of separation of 0.63 J/m² for this one", "InP ends, before relaxing and in one cell of its face, in InP, InP at 2.1 Å", "Bi₂Al₄O₉ ends, before relaxing and in one cell of its face, in Bi, AlO₄ at 1.5 Å, Al₂O at 2.6 Å"], "other_endings": [], "bonding": "shortest distance across 2.10 Å (O–In, the film's atom first); contacts within 1.17 times their covalent radii and 0.7 Å of both atoms' shortest: O–In 2.0 per nm² at 2.10 Å, Bi–P 2.0 per nm² at 2.71 Å", "structure": {"cell_A": [[0.0, 5.886, 0.0], [-8.324, 0.0, 0.0], [0.0, 0.0, 56.0]], "symbols": "In P In P In P In P In P In P In P In P In P In P In P In P In P In P In P In P In P In P In P In P In P In P Bi Al O O O O Al Al O O O O O Al Bi Bi Al O O O O Al Al O O O O O Al Bi Bi Al O O O O Al Al O O O O O Al Bi Bi Al O O O O Al Al O O O O O Al Bi Bi Al O O O O Al Al O O O O O Al Bi", "substrate_atoms": 44, "positions_from_the_learned_potential_A": [[-4.16, 5.47, 7.61], [-2.08, 4.23, 6.95], [-2.08, 2.93, 9.17], [-4.16, 1.47, 9.27], [-4.16, 5.87, 11.37], [-2.08, 4.38, 11.31], [-2.08, 2.94, 13.41], [-4.16, 1.47, 13.41], [-4.16, 0.0, 15.49], [-2.08, 4.41, 15.49], [-2.08, 2.94, 17.57], [-4.16, 1.47, 17.57], [-4.16, 0.0, 19.66], [-2.08, 4.41, 19.66], [-2.08, 2.94, 21.74], [-4.16, 1.47, 21.74], [-4.2, 5.84, 23.77], [-2.05, 4.46, 23.73], [-1.94, 2.88, 25.69], [-4.21, 1.6, 25.74], [-4.33, 5.66, 27.41], [-2.11, 4.51, 27.61], [-0.0, 5.47, 7.61], [-6.24, 4.23, 6.95], [-6.24, 2.93, 9.17], [-8.32, 1.47, 9.27], [-8.32, 5.87, 11.37], [-6.24, 4.38, 11.31], [-6.24, 2.94, 13.41], [0.0, 1.47, 13.41], [0.0, 0.0, 15.49], [-6.24, 4.41, 15.49], [-6.24, 2.94, 17.57], [0.0, 1.47, 17.57], [0.0, 0.0, 19.66], [-6.24, 4.41, 19.66], [-6.24, 2.94, 21.74], [0.0, 1.47, 21.74], [-8.29, 0.08, 23.92], [-6.29, 4.39, 23.85], [-6.38, 2.98, 26.0], [-8.31, 1.33, 26.18], [-8.26, 5.35, 28.57], [-6.07, 4.15, 28.3], [-0.17, 2.29, 49.05], [-7.35, 5.23, 46.99], [-1.89, 2.29, 47.92], [-1.96, 5.24, 47.68], [-7.89, 3.73, 47.71], [-7.88, 0.86, 47.71], [-1.62, 0.8, 46.76], [-1.61, 3.79, 46.76], [-5.72, 5.23, 46.49], [-3.11, 0.77, 45.67], [-3.11, 3.82, 45.67], [-0.34, 5.23, 45.69], [-0.91, 2.29, 45.65], [-4.23, 5.23, 45.57], [-7.0, 2.3, 45.36], [-2.83, 2.29, 44.18], [-8.29, 5.24, 43.94], [-5.01, 2.29, 43.99], [-4.81, 5.23, 43.91], [-7.25, 0.82, 43.8], [-7.25, 3.77, 43.8], [-5.51, 3.84, 42.88], [-5.51, 0.74, 42.88], [-1.36, 5.24, 42.89], [-3.79, 3.78, 41.94], [-3.8, 0.8, 41.93], [-6.24, 5.24, 41.85], [-6.06, 2.3, 41.78], [-2.72, 5.23, 41.79], [-8.23, 2.29, 41.64], [-4.07, 2.29, 40.37], [-6.88, 5.23, 40.22], [-1.9, 2.31, 40.23], [-2.08, 5.25, 40.16], [-7.96, 3.78, 40.07], [-7.96, 0.8, 40.08], [-1.35, 0.75, 39.13], [-1.35, 3.84, 39.14], [-5.52, 5.24, 39.13], [-3.07, 0.81, 38.19], [-3.06, 3.79, 38.18], [-0.64, 5.23, 38.1], [-0.81, 2.29, 38.02], [-4.15, 5.24, 38.04], [-6.96, 2.31, 37.88], [-2.8, 2.31, 36.62], [-8.31, 5.24, 36.46], [-4.97, 2.28, 36.47], [-4.8, 5.23, 36.41], [-7.23, 0.81, 36.31], [-7.22, 3.8, 36.32], [-5.51, 3.84, 35.37], [-5.51, 0.74, 35.37], [-1.36, 5.24, 35.38], [-3.79, 3.78, 34.45], [-3.79, 0.79, 34.42], [-6.24, 5.24, 34.35], [-6.03, 2.29, 34.26], [-2.73, 5.22, 34.32], [-8.21, 2.31, 34.06], [-4.07, 2.29, 32.87], [-6.86, 5.26, 32.7], [-1.81, 2.32, 32.65], [-2.27, 5.18, 32.58], [-7.97, 3.84, 32.53], [-7.99, 0.78, 32.55], [-1.24, 0.88, 31.51], [-1.21, 3.8, 31.53], [-5.37, 5.28, 31.77], [-3.07, 0.86, 30.81], [-3.09, 3.75, 30.72], [-0.68, 5.3, 30.52], [-0.91, 2.33, 30.27], [-3.72, 5.25, 31.38], [-2.73, 2.38, 29.18]], "relaxed_positions_A": [[-4.16, 5.47, 7.61], [-2.08, 4.23, 6.95], [-2.08, 2.93, 9.17], [-4.16, 1.47, 9.27], [-4.16, 5.87, 11.37], [-2.08, 4.38, 11.31], [-2.08, 2.94, 13.41], [-4.16, 1.47, 13.41], [-4.16, 0.0, 15.49], [-2.08, 4.41, 15.49], [-2.08, 2.94, 17.57], [-4.16, 1.47, 17.57], [-4.16, 0.0, 19.66], [-2.08, 4.41, 19.66], [-2.08, 2.94, 21.74], [-4.16, 1.47, 21.74], [-4.2, 5.84, 23.78], [-2.05, 4.46, 23.74], [-1.95, 2.86, 25.7], [-4.22, 1.6, 25.76], [-4.36, 5.65, 27.42], [-2.12, 4.52, 27.61], [-0.0, 5.47, 7.61], [-6.24, 4.23, 6.95], [-6.24, 2.93, 9.17], [-8.32, 1.47, 9.27], [-8.32, 5.87, 11.37], [-6.24, 4.38, 11.31], [-6.24, 2.94, 13.41], [0.0, 1.47, 13.41], [0.0, 0.0, 15.49], [-6.24, 4.41, 15.49], [-6.24, 2.94, 17.57], [0.0, 1.47, 17.57], [0.0, 0.0, 19.66], [-6.24, 4.41, 19.66], [-6.24, 2.94, 21.74], [0.0, 1.47, 21.74], [-8.29, 0.08, 23.92], [-6.29, 4.39, 23.86], [-6.38, 3.0, 26.03], [-8.3, 1.32, 26.21], [-8.27, 5.37, 28.53], [-6.08, 4.13, 28.34], [-0.15, 2.29, 49.03], [-7.33, 5.24, 46.97], [-1.87, 2.3, 47.9], [-1.95, 5.24, 47.67], [-7.87, 3.73, 47.7], [-7.86, 0.86, 47.69], [-1.6, 0.8, 46.74], [-1.59, 3.79, 46.74], [-5.7, 5.23, 46.47], [-3.09, 0.77, 45.66], [-3.09, 3.82, 45.66], [-0.32, 5.24, 45.68], [-0.89, 2.29, 45.64], [-4.21, 5.24, 45.56], [-6.98, 2.3, 45.35], [-2.82, 2.3, 44.16], [-8.27, 5.24, 43.92], [-4.99, 2.29, 43.97], [-4.79, 5.24, 43.89], [-7.23, 0.82, 43.78], [-7.23, 3.77, 43.78], [-5.49, 3.84, 42.86], [-5.49, 0.74, 42.87], [-1.34, 5.24, 42.87], [-3.77, 3.78, 41.93], [-3.78, 0.8, 41.91], [-6.23, 5.24, 41.84], [-6.04, 2.3, 41.77], [-2.7, 5.24, 41.78], [-8.21, 2.29, 41.62], [-4.05, 2.29, 40.36], [-6.86, 5.24, 40.2], [-1.88, 2.31, 40.22], [-2.06, 5.25, 40.14], [-7.94, 3.78, 40.05], [-7.95, 0.8, 40.06], [-1.33, 0.76, 39.11], [-1.33, 3.84, 39.12], [-5.5, 5.24, 39.11], [-3.05, 0.81, 38.17], [-3.04, 3.79, 38.17], [-0.62, 5.24, 38.08], [-0.79, 2.29, 38.01], [-4.13, 5.24, 38.03], [-6.95, 2.31, 37.87], [-2.78, 2.31, 36.6], [-8.29, 5.25, 36.45], [-4.95, 2.28, 36.46], [-4.78, 5.23, 36.4], [-7.21, 0.81, 36.3], [-7.2, 3.8, 36.3], [-5.49, 3.84, 35.35], [-5.49, 0.74, 35.36], [-1.34, 5.24, 35.36], [-3.77, 3.78, 34.44], [-3.77, 0.79, 34.41], [-6.22, 5.24, 34.34], [-6.01, 2.3, 34.24], [-2.71, 5.22, 34.31], [-8.19, 2.32, 34.04], [-4.04, 2.29, 32.85], [-6.85, 5.26, 32.69], [-1.79, 2.33, 32.64], [-2.25, 5.18, 32.57], [-7.96, 3.85, 32.51], [-7.98, 0.78, 32.54], [-1.23, 0.88, 31.49], [-1.21, 3.81, 31.5], [-5.37, 5.28, 31.77], [-3.07, 0.88, 30.82], [-3.09, 3.75, 30.72], [-0.69, 5.31, 30.5], [-0.92, 2.33, 30.26], [-3.71, 5.25, 31.37], [-2.74, 2.39, 29.16]], "largest_force_eV_per_A": 0.064}, "run_times": ["structure search with the learned potential PET-MAD and D3 (119 atoms): 469 s on 16 vCPUs (AMD EPYC).", "r²SCAN+rVV10 potentials and edges of a bulk crystal in our DFT code, 2 runs (2 to 30 atoms): 7 to 13 s each on 16 vCPUs (AMD EPYC, Intel Xeon).", "HSE06 band edges of a bulk crystal in our DFT code (2 atoms): 19 s on 16 vCPUs (Intel Xeon).", "HSE06 band edges of a bulk crystal in our DFT code (30 atoms): 16 s on 60 vCPUs (AMD EPYC).", "r²SCAN+rVV10 relaxation of a slab in our DFT code, 3 runs (44 to 119 atoms): 48 to 364 s each on 16 vCPUs (AMD EPYC).", "r²SCAN+rVV10 single point of a slab in our DFT code, 3 runs (44 to 119 atoms): 48 to 157 s each on 16 vCPUs (AMD EPYC)."]}